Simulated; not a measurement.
{"series": "The size of vanadium on a site of Al in crystals with a gap, at the charge -1", "what_changes": "the host", "about": "These values are gathered from the members' own records, and the series may have further members that aren't given here. A pair of members is compared in the methods that have both. The methods disagree on it if two put it in opposite orders, each by more than any stated margin, and it's otherwise too close to tell if one is within that margin. Signs are counted likewise. A percentage is null where the mean size is within the margin. Agreement between methods doesn't show that they're right.", "quantities": [{"quantity": "the relaxation volume with the Fermi level tied to the valence band's edge, in Å³", "methods_and_checks": ["Plane-wave PAW DFT, from supercells' stresses, with each method on its own lattice. Against measurements, and as a share of their mean size, HSE06 missed the volumes of 12 dopants in Si, Ge, GaAs and diamond by 20% on average, the pressure shifts of 16 levels in Si, Ge, GaAs and InP by 19%, and the traceless dipoles of 6 defects in Si and diamond by 26%, with every clear sign right. Most of those levels' shifts are largely the band's own. No other host was checked, and so no oxide or nitride."], "members": [{"member": "zinc-blende AlAs", "HSE06": 6.1, "DD-r²SCAN": 6.2, "r²SCAN": 4.9}, {"member": "α-Al2O3", "HSE06": 7.2, "DD-r²SCAN": 7.4, "r²SCAN": 7.1}], "agreement": {"margin": 0.7, "all methods": {"on_each_member's_sign": {"agree": 2, "disagree": 0}, "on_each_pair's_order": {"agree": 1, "disagree": 0}}, "DD-r²SCAN against HSE06": {"on_each_member's_sign": {"agree": 2, "disagree": 0}, "on_each_pair's_order": {"agree": 1, "disagree": 0}, "mean_difference": 0.15, "mean_absolute_difference_as_percent_of_the_mean_size": 2.3, "mean_absolute_difference_in_changes_between_members_as_percent_of_their_mean_size": 9.1}, "r²SCAN against HSE06": {"on_each_member's_sign": {"agree": 2, "disagree": 0}, "on_each_pair's_order": {"agree": 1, "disagree": 0}, "mean_difference": -0.65, "mean_absolute_difference_as_percent_of_the_mean_size": 9.8, "mean_absolute_difference_in_changes_between_members_as_percent_of_their_mean_size": 100.0}}}]}